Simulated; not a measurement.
{"formula": "AcNb6Cl18", "space_group": "R-3", "property": "magnetic ground state among collinear orders", "method": {"name": "r²SCAN+rVV10", "program": "dft", "known_error": "On insulators without a U in our tests, it told rightly whether a magnet has a net moment or is an antiferromagnet in 124 of 135, missed measured ordered moments by 0.4 μB on average, and gave an order to 9 of 22 that really have none."}, "notes": ["The moments are spins alone, and a site's is that within a sphere whose radius is about 0.4 of its atom's shortest bond.", "The values with spin–orbit coupling rest on a further run, with no atom moved and the spins started along c. All the others leave it out."], "caution": "Some of these results are doubtful; see the notes after them.", "structure": {"cell": {"a": 9.339, "c": 26.01}, "sites": [["Ac", "3a", 0, 0, 0], ["Nb", "18f", 0.0304, 0.1956, 0.5464], ["Cl", "18f", 0.0452, 0.2728, 0.9366], ["Cl", "18f", 0.0352, 0.2264, 0.3923], ["Cl", "18f", 0.0716, 0.2484, 0.1667]], "relaxed_in": "r²SCAN+rVV10", "starting_structure": "a guess, made by putting other elements into another crystal's structure, and relaxing or resizing it with learned potentials"}, "values": {"magnetic_order": "ferromagnetic", "kind_of_order_is_decided_in_this_method": false, "net_moment_μB_per_formula_unit": 1.0, "magnetisation_T": 0.018, "site_moments_μB": {"Nb": 0.07}, "with_spin_orbit": {"net_spin_moment_μB_per_formula_unit": 1.0}, "without_it_on_the_same_k_points": {"net_spin_moment_μB_per_formula_unit": 1.0}, "list_of_orders": [{"order": "parallel spins", "energy_meV_per_magnetic_atom": 0}, {"order": "no moments", "energy_meV_per_magnetic_atom": 10.5}]}, "ground_state": {"method": "r²SCAN+rVV10", "program": "dft", "energy_above_hull_meV_per_atom": 29}, "notes_on_the_results": {"notes": ["No state with opposed spins was obtained to compare with parallel ones, so the kind of order isn't decided.", "By their coarse meshes of k-points, the list's energies can be several meV off.", "This is the lowest state found from three collinear starts. The list's distances and energies, per Nb, are from rougher runs with fewer k-points, on the structure relaxed from parallel spins. With the full k-points, and relaxed only where that promised a gain, the best other state lies 10.5 meV per Nb higher.", "In r²SCAN+rVV10, a gap as narrow as this crystal's is often half the real one, or less."]}}